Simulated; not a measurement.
{"film": "amorphous In–Ga oxide (In:Ga = 1:1)", "defect": "an added N₂ molecule", "series": "N₂ molecules in amorphous In–Ga oxide (In:Ga = 1:1), from site to site", "method": "Plane-wave PAW DFT in our DFT code, at the one k-point (¼, ¼, ¼) and at the film's own fixed lattice. r²SCAN found the structures, with the middle of a smooth cutoff at 330 eV in the searches and then at 540 eV. HSE06, DD-PBE0 and HISS are single points at those structures, at 510 eV. DD-PBE0 has 1/ε∞ = 0.275 of exact exchange, by the film's calculated ε∞, and HISS is a double range-separated hybrid. An even number of electrons was relaxed without spin, and then tested for a lower magnetic state in r²SCAN, but not in the hybrids. \"HSE06, relaxed\" is no single point, but has each structure converged again in HSE06. At each charge DFT relaxed starting structures about the site. Where a first round of those gave a form of the wanted sort, with an even number of electrons, a learned potential proposed more. The lowest form of that sort was taken, which needn't be the lowest in the cell. Where hops were searched, it then settled, step by step, into any lower minimum that it reaches with its charge kept, either over less than 0.2 eV or, if that minimum is no hop away, by a way no higher than its lowest hop. The film wasn't annealed about it. Only whole, neutral N₂ was searched. The first starts lay within about 3.5 Å of the chosen O, and were followed wherever they relaxed to. No dispersion correction was added, which would lower a molecule's energy in the film. Its turning and rattling are treated as harmonic vibrations, which is crude in a wide void. A hop moves the defect by over 1.5 Å, or changes which anions are bonded to each other. It keeps its charge all the way, and in r²SCAN has a barrier back of at least 0.15 eV. Ways on which the charge leaves for a band weren't aimed at, and don't count. A hop may only cross the void that it's in, and leaving that can take several times as much, so the lowest doesn't show how mobile it is. It starts beside its cell's widest void, so the barriers to leaving that are probably higher than those between narrower places. A hop's barrier is r²SCAN's highest saddle over the start, with no zero-point energy or correction for images. Where it has several, those within 0.1 eV of that one were tested too, and some lower ones, as where its prefactor is large. Its rate adds the waiting time over any of them that lengthens the wait by a quarter or more in some method. An untested one may still be the slowest. A rate is along that one way, and counts no time in any minimum but the start. A hop's end may fall further. A single hop may be undone, so these aren't the activation energies of diffusion. Climbing-image nudged elastic bands (NEBs) ran towards the likeliest neighbouring minima. A saddle was sought at each hump, and any that converged was relaxed down both sides, until saddles, or NEBs with no hump, joined the two ends, or a few rounds had run. The lowest hops found are given, with each sort of end in turn. Rates are from harmonic transition-state theory with quantum modes and no thermal expansion, times Skodje and Truhlar's tunnelling factor for a parabolic barrier. A prefactor is one saddle's rate divided by exp(−barrier/kT), so it includes the zero-point energy, which the barrier leaves out. Every method's rate has r²SCAN's prefactor, in which any other mode within 15 cm⁻¹ of zero counts as 15. The modes are the whole cell's, at the lower cutoff. Structures and charges are r²SCAN's. A way that was still unjoined after a few rounds of NEBs was dropped, unless those put it under every joined hop, in which case more were run. In, Ga and Zn count as bonded to O, F or N within 2.65, 2.35 and 2.5 Å, and to Cl within 0.35 more. Two anions are bonded within 2.1 Å, or 2.3 with Cl. A metal's count of O leaves out an added O₂. Its bond to O is broken or made if it passes that length by 0.15 Å on both sides.", "film's_making": "The film is modelled by 8 cubic, periodic and stoichiometric cells of 180 atoms, with no surface and no hydrogen of their own. A learned potential cooled each from a melt, at 10 K/ps from 1,900 to 700 K, at no pressure. r²SCAN relaxed the cells to zero pressure, though a cube keeps a shear stress of about 1 GPa, and aged them: it put a vacancy (neutral, and +2) or a proton at each O, or a hydride beside each metal atom, relaxed, undid that and relaxed again, and kept any form that was over 0.04 eV lower with no O–O or metal–metal bond. A wider search can still find lower ones. A sputtered or ALD film isn't made so, and its structure may differ.", "known_errors": "At 14 sites of seven such defects in two compositions, r²SCAN's search was repeated with about twice the starts and paths. Two, of F and Cl in an O's place, found lower starts and hadn't ended. Of the others' 14 lowest barriers, eight stayed within 0.05 eV, and six fell, by 3 to 23%, so a lower hop is often missed. Converged again in cells four times as large, in r²SCAN at the lower cutoff, 13 barriers moved by 0.06 eV (root mean square; 4% of their mean), and one of them by about 20%. Another, which moves 26 atoms, didn't converge there. At the same structures, 94 r²SCAN barriers, none of them O₂'s, differed in VASP by 0.05 eV (root mean square; 4% of their mean), and the oxide ion's by 9%. Against the RPA at the same structures, 131 barriers of F, Cl, N₂ and the oxide ion differed by 8% in r²SCAN, 4% in HSE06, 5% in DD-PBE0 and 14% in HISS (root mean squares, over their mean of 1.3 eV). These defects' prefactors weren't tested, and nor was the harmonic approximation.", "lab_check": "We know of no measured barrier or rate that is surely this defect's, so these values are unchecked.", "cell": {"atoms": "In36 Ga36 O108", "side_Å": 13.23, "film's_density_g/cm³": 6.02}, "site": "cell 6, site 174, an O that was chosen beside its cell's widest void", "charges": [{"charge": "0", "start": {"it_is": "an N₂ molecule", "bonds": ["N–N at 1.092 Å"], "its_anions": [{"atom": "N", "its_metals_(and_how_many_O_each_has)": "In at 2.60 Å (4 O)", "Bader_charge_e": 0.0}, {"atom": "N", "its_metals_(and_how_many_O_each_has)": "Ga at 2.28 Å (5 O)", "Bader_charge_e": -0.07}]}, "search": "12 relaxations at neighbouring places, 6 NEBs and 3 saddles, some of which may be the same", "hops": [{"hop": "N₂ moves to another place", "its_move_Å": 4.54, "saddles_on_the_way": 1, "film's_change": {"furthest_move": "N by 4.57 Å", "move_over_0.5_Å": "2 N, 2 O, 1 In and 1 Ga", "bonds_broken": "3 In–O and 1 Ga–O", "bonds_made": "2 In–O and 1 Ga–O"}, "saddle": {"its_unstable_mode_moves_most": "N", "bonds": ["N–N at 1.102 Å"], "its_anions": [{"atom": "N", "its_metals_(and_how_many_O_each_has)": "In at 2.45 Å (5 O), In at 2.58 Å (5 O)", "Bader_charge_e": -0.06}, {"atom": "N", "its_metals_(and_how_many_O_each_has)": "In at 2.38 Å (5 O)", "Bader_charge_e": -0.07}], "atoms_within_3.5_Å_of_the_moving_N_xyz": "N 0.00 0.00 0.00; N -1.00 0.37 -0.29; In 0.77 0.70 -2.15; O 1.06 2.18 0.92; Ga 2.31 0.84 0.83; O -1.57 -2.05 -0.33; O -1.63 0.68 2.11; Ga -0.67 2.32 1.62; O 2.61 0.80 -1.03; In -2.63 -0.85 1.07; O 2.22 -0.69 1.85; O 1.13 -1.38 -2.38; O 0.40 2.72 -1.77; O -1.13 1.05 -2.92; In 0.04 -2.97 -1.47", "imaginary_wavenumber_cm⁻¹": 81}, "end": {"it_is": "an N₂ molecule", "bonds": ["N–N at 1.097 Å"], "its_anions": [{"atom": "N", "its_metals_(and_how_many_O_each_has)": "In at 2.45 Å (5 O)", "Bader_charge_e": -0.05}, {"atom": "N", "its_metals_(and_how_many_O_each_has)": "In at 2.39 Å (5 O)", "Bader_charge_e": -0.09}]}, "end_over_the_start_eV": {"r²SCAN": 1.72, "HSE06": 1.78, "DD-PBE0": 1.77, "HISS": 1.73, "HSE06, relaxed": 1.8}, "barrier_eV": {"r²SCAN": 2.68, "HSE06": 2.79, "DD-PBE0": 2.8, "HISS": 2.91, "HSE06, relaxed": 2.79}, "barrier's_range_across_methods": {"eV": 0.23, "percent_of_their_mean": 8}, "zero-point_change_eV": -0.03, "rates": {"100 °C": {"prefactor_THz": 8.5, "log10_of_the_rate_per_second": {"r²SCAN": -23.2, "HSE06": -24.8, "DD-PBE0": -24.9, "HISS": -26.3, "HSE06, relaxed": -24.8}, "range_in_decades": 3.1}, "250 °C": {"prefactor_THz": 7.5, "log10_of_the_rate_per_second": {"r²SCAN": -12.9, "HSE06": -14.0, "DD-PBE0": -14.1, "HISS": -15.1, "HSE06, relaxed": -14.0}, "range_in_decades": 2.2}, "400 °C": {"prefactor_THz": 7.0, "log10_of_the_rate_per_second": {"r²SCAN": -7.2, "HSE06": -8.0, "DD-PBE0": -8.1, "HISS": -8.9, "HSE06, relaxed": -8.1}, "range_in_decades": 1.7}}}], "barriers_of_the_other_hops_that_were_found,_in_r²SCAN_at_the_lower_cutoff_eV": [3.29, 4.05]}], "note_on_the_runs": "A run of rough relaxations has up to four, with the time of all and the steps of the longest.", "run_times": ["rough r²SCAN relaxations of a search, in our DFT code, 3 runs (182 atoms): 641 to 1,713 s each on 4 vCPUs (AMD EPYC, Intel Xeon).", "rough r²SCAN bands, with their saddles and descents, in our DFT code, 6 runs (182 atoms): 1,461 to 4,878 s each on 4 vCPUs (AMD EPYC, Intel Xeon).", "r²SCAN saddle search and single point, in our DFT code (182 atoms): 366 s on 8 vCPUs (AMD EPYC).", "single points in HSE06, DD-PBE0, HISS, with the search for lower states, in our DFT code, 2 runs (182 atoms): 687 to 890 s each on 16 vCPUs (AMD EPYC).", "HSE06 saddle search and single point, in our DFT code (182 atoms): 1,034 s on 16 vCPUs (AMD EPYC).", "r²SCAN relaxation and single point, in our DFT code (182 atoms): 322 s on 8 vCPUs (AMD EPYC).", "HSE06 relaxation and single point, in our DFT code (182 atoms): 1,360 s on 16 vCPUs (Intel Xeon).", "the whole cell's rough r²SCAN force constants, by finite differences, in our DFT code, 2 runs (182 atoms): 259 to 279 s each on one H100."]}